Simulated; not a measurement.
{"series": "Adsorption of the C2 hydrocarbons on Si(100)-(2×1), with one Cl on each dimer atom", "what_changes": "the order of the C–C bond", "about": "These values are gathered from the members' own records, and the series may have further members that aren't given here. A pair of members is compared in the methods that have both. The methods disagree on it if two put it in opposite orders, each by more than any stated margin, and it's otherwise too close to tell if one is within that margin. Signs are counted likewise. A percentage is null where the mean size is within the margin. Agreement between methods doesn't show that they're right.", "quantities": [{"quantity": "adsorption energy, in eV", "methods_and_checks": ["Plane-wave PAW DFT, with one adsorbate in a periodic slab's cell. A learned potential proposed the poses, r²SCAN+rVV10 relaxed the best, and the other functionals took its lowest structure, which they relaxed again on metals and left as it was elsewhere, so another form may be lower in them. Each value is for the lowest structure found in which the adsorbate stays whole, counted from the clean slab and the free adsorbate, and is negative for binding. A member that reacted in every start, or in effect in its lowest structure, is missing. Reactions weren't searched for and no barrier was calculated, so a member with no remark on a lower product may be only metastable too. Members can also differ in their cell, as each one's coverage shows, and unlike surfaces in their slab's thickness and in how fully they're ended."], "members": [{"member": "C2H6", "note": "0.8 per nm²; no bond to the surface; its class is unchecked against measurements", "r²SCAN+rVV10": -0.17, "rev-vdW-DF2": -0.15, "RPBE-D3": -0.17, "HSE06-D3": -0.18, "ωB97M-V": -0.19}, {"member": "C2H4", "note": "0.8 per nm²; no bond to the surface; the search also met a lower product of a reaction, at -0.65 eV in r²SCAN+rVV10; its class is unchecked against measurements", "r²SCAN+rVV10": -0.17, "rev-vdW-DF2": -0.14, "RPBE-D3": -0.17, "HSE06-D3": -0.18, "ωB97M-V": -0.18}, {"member": "C2H2", "note": "0.8 per nm²; no bond to the surface; the search also met a lower product of a reaction, at -0.92 eV in r²SCAN+rVV10; its class is unchecked against measurements", "r²SCAN+rVV10": -0.15, "rev-vdW-DF2": -0.13, "RPBE-D3": -0.14, "HSE06-D3": -0.16, "ωB97M-V": -0.15}], "agreement": {"margin": 0.05, "all methods": {"on_each_member's_sign": {"agree": 3, "disagree": 0}, "on_each_pair's_order": {"agree": 0, "disagree": 0, "too_close_to_tell": 3}}, "rev-vdW-DF2 against r²SCAN+rVV10": {"on_each_member's_sign": {"agree": 3, "disagree": 0}, "on_each_pair's_order": {"agree": 0, "disagree": 0, "too_close_to_tell": 3}, "mean_difference": 0.0233, "mean_absolute_difference_as_percent_of_the_mean_size": 14.3, "mean_absolute_difference_in_changes_between_members_as_percent_of_their_mean_size": null}, "RPBE-D3 against r²SCAN+rVV10": {"on_each_member's_sign": {"agree": 3, "disagree": 0}, "on_each_pair's_order": {"agree": 0, "disagree": 0, "too_close_to_tell": 3}, "mean_difference": 0.00333, "mean_absolute_difference_as_percent_of_the_mean_size": 2.0, "mean_absolute_difference_in_changes_between_members_as_percent_of_their_mean_size": null}, "HSE06-D3 against r²SCAN+rVV10": {"on_each_member's_sign": {"agree": 3, "disagree": 0}, "on_each_pair's_order": {"agree": 0, "disagree": 0, "too_close_to_tell": 3}, "mean_difference": -0.01, "mean_absolute_difference_as_percent_of_the_mean_size": 6.1, "mean_absolute_difference_in_changes_between_members_as_percent_of_their_mean_size": null}, "ωB97M-V against r²SCAN+rVV10": {"on_each_member's_sign": {"agree": 3, "disagree": 0}, "on_each_pair's_order": {"agree": 0, "disagree": 0, "too_close_to_tell": 3}, "mean_difference": -0.01, "mean_absolute_difference_as_percent_of_the_mean_size": 6.1, "mean_absolute_difference_in_changes_between_members_as_percent_of_their_mean_size": null}}}]}